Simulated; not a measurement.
{"material": "Pm-3m SrZrO₃(110) on P6₃/mmc CaIn₂P₂(10-10)", "family": "junctions of semiconductors and insulators", "design": {"substrate": "CaIn2P2", "film": "SrZrO3 Pm-3m", "fit": 1}, "method": "One abrupt interface between two stoichiometric slabs in vacuum, at 0 K, with the film strained to the substrate. Each crystal was relaxed beforehand in r²SCAN+rVV10 in VASP. The learned potential PET-MAD ranked its faces and endings, and with D3 chose the arrangement, and but for a ferromagnet set the film's thinning and inner displacements and each slab's far face, which DFT holds as they are. r²SCAN+rVV10 in our DFT code (PAW, 480 eV, dipole correction) relaxed up to 6 Å on each side of the interface, and the same atoms of each slab alone, for up to three pairs of endings. The values are those of the pair with the highest work of separation less what its two cuts cost in the potential. Band edges are those of the unstrained bulk crystals in HSE06, plus any spin–orbit shift from r²SCAN in VASP, lined up by the atoms' potentials in each slab's middle, and followed to the interface along any field there.", "check_against_measurements": {"summary": "The valence offsets were compared with published measurements on 103 pairs, whatever face was measured, and the conduction offsets on 40, many of them derived from measured gaps. They were 0.91 and 0.93 eV off (root mean square). Half of the valence offsets were within 0.38 eV, but 19 missed by over 1 eV, and the worst by 3.9 eV. Sorted afterwards, those with a face that is said to be made neutral by a partly filled plane, or with a warning of a field, did no better than predicting no change, and those with a gap of over 6 eV were about 1.2 eV off. The work and the dipole are unchecked. About a fifth of the library was added after this comparison: most of its magnets, ordered alloys and semimetals, every crystal of over 24 atoms, and those with Pr, Nd or a noble gas.", "properties": {"valence offset": {"bar": "missed, with a mean error in a change of 0.92 eV, against a bar of 0.35 and 1.76 for predicting no change", "least_change_taken_as_resolved": "0.95 eV"}, "conduction offset": {"bar": "missed, with a mean error in a change of 0.70 eV, against a bar of 0.35 and 1.42 for predicting no change", "least_change_taken_as_resolved": "0.95 eV"}}}, "known_limit": "An outer plane is only partly filled on SrZrO₃(110) (which keeps O of a plane of O₂). Such a face's bare levels may be far from a real surface's, and so may the line-up where the crystals hardly bond. The comparison with measurements didn't count these among its partly filled polar planes.", "warnings": ["Nothing tests whether the two crystals would react, or whether this interface could be grown. Other faces, endings or oxygen contents can give very different values."], "caution": "Some of these results are doubtful; see the notes after them.", "substrate": {"formula": "CaIn2P2", "space_group": "P6_3/mmc", "lattice_lengths_A": [4.036, 4.036, 17.422], "face": "(10-10)", "cells_in_the_ending": 1, "outer_planes_before_relaxing": "In₂, P₂ at 1.2 Å, Ca₂ at 2.3 Å", "hse06_gap_eV": 1.14, "spin_orbit_coupling_included": true, "bare_ionisation_energy_eV": 3.31, "bare_electron_affinity_eV": 2.17}, "film": {"formula": "SrZrO3", "space_group": "Pm-3m", "lattice_lengths_A": [4.14, 4.14, 4.14], "face": "(110)", "cells_in_the_ending": 1, "outer_planes_before_relaxing": "O, SrZrO at 1.5 Å, O₂ at 2.9 Å", "hse06_gap_eV": 4.85, "spin_orbit_coupling_included": true, "bare_ionisation_energy_eV": 7.16, "bare_electron_affinity_eV": 2.31}, "fit": "3 cells of SrZrO₃(110) on 1 of CaIn₂P₂(10-10), with [001] along [1-210], in 70.3 Å² and 175 atoms; the film is strained by −0.8% and −2.5% in the plane and +1.1% along its normal", "values": {"valence_offset_eV": -4.37, "conduction_offset_eV": -0.66, "work_of_separation_J_per_m2": 0.49, "shortest_distance_across_A": 2.2, "interface_dipole_eV": -0.52, "alignment": "staggered (type II), with the lower conduction edge in SrZrO₃ and the higher valence edge in CaIn₂P₂"}, "standard_errors": {}, "definitions": {"valence_offset_eV": "The film's valence edge less the substrate's.", "conduction_offset_eV": "The film's conduction edge less the substrate's.", "work_of_separation_J_per_m2": "The energy to part the interface into two relaxed slabs, with the film still strained.", "shortest_distance_across_A": "The shortest distance between an atom of the substrate and one of the film.", "interface_dipole_eV": "How far joining raises the film's levels against the substrate's, from where a common vacuum level puts them."}, "search": ["the learned potential PET-MAD, with D3's dispersion, relaxed 32 placings, and has a work of separation of 0.59 J/m² for this one", "CaIn₂P₂ ends, before relaxing and in one cell of its face, in In₂, P₂ at 1.2 Å, Ca₂ at 2.3 Å", "SrZrO₃ ends, before relaxing and in one cell of its face, in O, SrZrO at 1.5 Å, O₂ at 2.9 Å"], "other_endings": [], "bonding": "shortest distance across 2.20 Å (O–In, the film's atom first); contacts within 1.17 times their covalent radii and 0.7 Å of both atoms' shortest: O–In 1.4 per nm² at 2.20 Å", "structure": {"cell_A": [[4.036, 0.0, 0.0], [0.0, 17.422, 0.0], [0.0, 0.0, 60.48]], "symbols": "In In P P Ca Ca In In P P In In P P Ca Ca In In P P In In P P Ca Ca In In P P In In P P Ca Ca In In P P In In P P Ca Ca In In P P In In P P Ca Ca In In P P In In P P Ca Ca P P In In O Sr Zr O O O Sr Zr O O O Sr Zr O O O Sr Zr O O O Sr Zr O O O Sr Zr O O O Sr Zr O O O Sr Zr O O O Sr Zr O O O Sr Zr O O O Sr Zr O O O Sr Zr O O O Sr Zr O O O Sr Zr O O O Sr Zr O O O Sr Zr O O O Sr Zr O O O Sr Zr O O O Sr Zr O O O Sr Zr O O O Sr Zr O O", "substrate_atoms": 70, "positions_from_the_learned_potential_A": [[4.04, 14.46, 6.99], [4.03, 11.68, 7.01], [2.02, 10.34, 7.69], [2.02, 15.81, 7.68], [4.03, 0.17, 9.03], [4.03, 8.54, 9.03], [2.02, 14.47, 10.07], [2.02, 11.67, 10.08], [2.02, 6.94, 10.05], [2.01, 1.78, 10.06], [4.03, 2.98, 11.14], [4.03, 5.74, 11.14], [4.03, 10.52, 11.22], [4.03, 15.62, 11.22], [2.02, 0.08, 12.39], [2.02, 8.63, 12.38], [4.04, 14.46, 13.56], [4.04, 11.68, 13.56], [4.04, 6.92, 13.56], [4.04, 1.79, 13.56], [2.02, 2.97, 14.73], [2.02, 5.75, 14.73], [2.02, 10.5, 14.73], [2.02, 15.63, 14.73], [4.04, 0.0, 15.89], [4.04, 8.71, 15.89], [2.02, 14.46, 17.06], [2.02, 11.68, 17.06], [2.02, 6.92, 17.06], [2.02, 1.79, 17.06], [0.0, 2.97, 18.22], [0.0, 5.75, 18.22], [0.0, 10.5, 18.22], [0.0, 15.63, 18.22], [2.02, 0.0, 19.39], [2.02, 8.71, 19.39], [4.04, 14.46, 20.55], [4.04, 11.68, 20.55], [4.04, 6.92, 20.55], [4.04, 1.79, 20.55], [2.02, 2.97, 21.72], [2.02, 5.75, 21.72], [2.02, 10.5, 21.72], [2.02, 15.63, 21.72], [4.04, 0.0, 22.88], [4.04, 8.71, 22.88], [2.02, 14.46, 24.05], [2.02, 11.68, 24.05], [2.02, 6.92, 24.05], [2.02, 1.79, 24.05], [0.0, 2.97, 25.21], [0.0, 5.75, 25.21], [0.0, 10.5, 25.21], [0.0, 15.63, 25.21], [2.01, 17.35, 26.39], [2.02, 8.77, 26.41], [4.03, 14.46, 27.66], [4.04, 11.67, 27.67], [0.0, 6.91, 27.54], [4.03, 1.78, 27.51], [2.01, 2.98, 28.64], [2.02, 5.74, 28.71], [2.02, 10.47, 28.74], [2.01, 15.66, 28.74], [4.03, 17.33, 29.74], [0.0, 8.81, 29.79], [2.02, 6.99, 31.0], [2.02, 1.76, 30.97], [4.03, 2.97, 31.93], [0.0, 5.95, 32.15], [4.03, 7.57, 53.49], [2.01, 12.25, 52.62], [4.03, 9.28, 52.59], [2.02, 9.77, 52.9], [4.03, 11.18, 51.35], [0.0, 8.4, 50.82], [2.02, 9.36, 49.47], [4.03, 12.36, 49.7], [2.02, 12.5, 49.64], [4.03, 8.04, 48.16], [4.03, 10.94, 48.16], [2.01, 12.39, 46.68], [4.03, 9.49, 46.68], [2.01, 9.49, 46.68], [4.03, 10.94, 45.2], [4.03, 8.04, 45.2], [2.01, 9.49, 43.72], [4.03, 12.39, 43.72], [2.01, 12.39, 43.72], [4.03, 8.04, 42.24], [4.03, 10.94, 42.24], [2.01, 12.39, 40.76], [4.03, 9.49, 40.76], [2.01, 9.49, 40.76], [4.03, 10.94, 39.28], [4.03, 8.04, 39.28], [2.01, 9.41, 37.98], [4.03, 12.38, 37.75], [2.02, 12.46, 37.73], [0.0, 8.39, 36.57], [4.03, 11.17, 36.06], [2.02, 12.3, 34.79], [0.0, 9.32, 34.85], [2.02, 9.77, 34.52], [4.03, 7.58, 33.87], [4.03, 1.76, 53.49], [2.01, 6.45, 52.62], [4.03, 3.47, 52.59], [2.02, 3.96, 52.9], [4.03, 5.37, 51.35], [0.0, 2.59, 50.82], [2.02, 3.55, 49.47], [4.03, 6.55, 49.7], [2.02, 6.69, 49.64], [4.03, 2.23, 48.16], [4.03, 5.14, 48.16], [2.01, 6.59, 46.68], [4.03, 3.68, 46.68], [2.01, 3.68, 46.68], [4.03, 5.14, 45.2], [4.03, 2.23, 45.2], [2.01, 3.68, 43.72], [4.03, 6.59, 43.72], [2.01, 6.59, 43.72], [4.03, 2.23, 42.24], [4.03, 5.14, 42.24], [2.01, 6.59, 40.76], [4.03, 3.68, 40.76], [2.01, 3.68, 40.76], [4.03, 5.14, 39.28], [4.03, 2.23, 39.28], [2.01, 3.5, 38.0], [4.03, 6.57, 37.82], [2.02, 6.76, 37.74], [4.03, 2.59, 36.66], [4.03, 5.46, 36.12], [2.02, 6.53, 35.0], [4.03, 3.65, 35.0], [2.02, 4.0, 34.89], [4.03, 1.97, 33.89], [4.03, 13.38, 53.49], [2.01, 0.64, 52.62], [4.03, 15.08, 52.59], [2.02, 15.57, 52.9], [4.03, 16.98, 51.35], [0.0, 14.2, 50.82], [2.02, 15.17, 49.47], [4.03, 0.74, 49.7], [2.02, 0.88, 49.64], [4.03, 13.85, 48.16], [4.03, 16.75, 48.16], [2.01, 0.78, 46.68], [4.03, 15.3, 46.68], [2.01, 15.3, 46.68], [4.03, 16.75, 45.2], [4.03, 13.85, 45.2], [2.01, 15.3, 43.72], [4.03, 0.78, 43.72], [2.01, 0.78, 43.72], [4.03, 13.85, 42.24], [4.03, 16.75, 42.24], [2.01, 0.78, 40.76], [4.03, 15.3, 40.76], [2.01, 15.3, 40.76], [4.03, 16.75, 39.28], [4.03, 13.85, 39.28], [2.02, 15.18, 38.01], [4.03, 0.73, 37.75], [2.01, 0.86, 37.8], [0.0, 14.25, 36.64], [4.03, 17.08, 36.01], [2.02, 0.73, 34.78], [4.03, 15.14, 34.87], [2.02, 15.63, 34.56], [4.03, 13.43, 33.96]], "relaxed_positions_A": [[4.04, 14.46, 6.99], [4.03, 11.68, 7.01], [2.02, 10.34, 7.69], [2.02, 15.81, 7.68], [4.03, 0.17, 9.03], [4.03, 8.54, 9.03], [2.02, 14.47, 10.07], [2.02, 11.67, 10.08], [2.02, 6.94, 10.05], [2.01, 1.78, 10.06], [4.03, 2.98, 11.14], [4.03, 5.74, 11.14], [4.03, 10.52, 11.22], [4.03, 15.62, 11.22], [2.02, 0.08, 12.39], [2.02, 8.63, 12.38], [4.04, 14.46, 13.56], [4.04, 11.68, 13.56], [4.04, 6.92, 13.56], [4.04, 1.79, 13.56], [2.02, 2.97, 14.73], [2.02, 5.75, 14.73], [2.02, 10.5, 14.73], [2.02, 15.63, 14.73], [4.04, 0.0, 15.89], [4.04, 8.71, 15.89], [2.02, 14.46, 17.06], [2.02, 11.68, 17.06], [2.02, 6.92, 17.06], [2.02, 1.79, 17.06], [0.0, 2.97, 18.22], [0.0, 5.75, 18.22], [0.0, 10.5, 18.22], [0.0, 15.63, 18.22], [2.02, 0.0, 19.39], [2.02, 8.71, 19.39], [4.04, 14.46, 20.55], [4.04, 11.68, 20.55], [4.04, 6.92, 20.55], [4.04, 1.79, 20.55], [2.02, 2.97, 21.72], [2.02, 5.75, 21.72], [2.02, 10.5, 21.72], [2.02, 15.63, 21.72], [4.04, 0.0, 22.88], [4.04, 8.71, 22.88], [2.02, 14.46, 24.05], [2.02, 11.68, 24.05], [2.02, 6.92, 24.05], [2.02, 1.79, 24.05], [0.0, 2.97, 25.21], [0.0, 5.75, 25.21], [0.0, 10.5, 25.21], [0.0, 15.63, 25.21], [2.02, 17.33, 26.38], [2.02, 8.78, 26.4], [4.04, 14.44, 27.62], [4.04, 11.64, 27.65], [-0.0, 6.87, 27.57], [4.04, 1.77, 27.53], [2.02, 2.91, 28.68], [2.02, 5.71, 28.74], [2.02, 10.47, 28.77], [2.02, 15.62, 28.74], [4.04, 17.27, 29.69], [-0.0, 8.79, 29.75], [2.02, 7.01, 31.06], [2.02, 1.6, 31.04], [4.03, 2.91, 31.85], [-0.0, 5.87, 32.07], [4.03, 7.69, 53.46], [2.02, 12.37, 52.59], [4.04, 9.39, 52.57], [2.02, 9.89, 52.87], [4.03, 11.29, 51.32], [0.0, 8.51, 50.8], [2.02, 9.48, 49.44], [4.04, 12.48, 49.67], [2.02, 12.61, 49.61], [4.03, 8.16, 48.14], [4.03, 11.06, 48.14], [2.02, 12.51, 46.66], [4.03, 9.61, 46.66], [2.02, 9.61, 46.66], [4.03, 11.06, 45.18], [4.03, 8.16, 45.18], [2.02, 9.61, 43.7], [4.03, 12.51, 43.7], [2.02, 12.51, 43.7], [4.03, 8.16, 42.21], [4.03, 11.06, 42.21], [2.02, 12.51, 40.73], [4.03, 9.61, 40.73], [2.02, 9.61, 40.73], [4.03, 11.06, 39.25], [4.03, 8.16, 39.25], [2.02, 9.53, 37.93], [4.03, 12.49, 37.7], [2.02, 12.56, 37.81], [-0.0, 8.51, 36.58], [4.03, 11.29, 36.04], [2.02, 12.36, 34.66], [-0.0, 9.4, 34.82], [2.02, 9.86, 34.52], [4.03, 7.68, 33.9], [4.03, 1.88, 53.46], [2.02, 6.56, 52.59], [4.04, 3.59, 52.57], [2.02, 4.08, 52.87], [4.03, 5.49, 51.32], [0.0, 2.71, 50.8], [2.02, 3.67, 49.44], [4.04, 6.67, 49.67], [2.02, 6.81, 49.61], [4.03, 2.35, 48.14], [4.03, 5.25, 48.14], [2.02, 6.7, 46.66], [4.03, 3.8, 46.66], [2.02, 3.8, 46.66], [4.03, 5.25, 45.18], [4.03, 2.35, 45.18], [2.02, 3.8, 43.7], [4.03, 6.7, 43.7], [2.02, 6.7, 43.7], [4.03, 2.35, 42.21], [4.03, 5.25, 42.21], [2.02, 6.7, 40.73], [4.03, 3.8, 40.73], [2.02, 3.8, 40.73], [4.03, 5.25, 39.25], [4.03, 2.35, 39.25], [2.02, 3.63, 37.97], [4.03, 6.69, 37.77], [2.02, 6.84, 37.77], [4.03, 2.7, 36.66], [4.03, 5.55, 36.09], [2.02, 6.59, 34.86], [4.03, 3.72, 34.97], [2.02, 4.06, 34.84], [4.03, 2.04, 33.87], [4.03, 13.49, 53.46], [2.02, 0.76, 52.59], [4.04, 15.2, 52.57], [2.02, 15.69, 52.87], [4.03, 17.1, 51.32], [0.0, 14.32, 50.8], [2.02, 15.29, 49.44], [4.04, 0.86, 49.67], [2.02, 1.0, 49.61], [4.03, 13.96, 48.14], [4.03, 16.87, 48.14], [2.02, 0.9, 46.66], [4.03, 15.42, 46.66], [2.02, 15.42, 46.66], [4.03, 16.87, 45.18], [4.03, 13.96, 45.18], [2.02, 15.42, 43.7], [4.03, 0.9, 43.7], [2.02, 0.9, 43.7], [4.03, 13.96, 42.21], [4.03, 16.87, 42.21], [2.02, 0.9, 40.73], [4.03, 15.42, 40.73], [2.02, 15.42, 40.73], [4.03, 16.87, 39.25], [4.03, 13.96, 39.25], [2.02, 15.31, 37.99], [4.03, 0.85, 37.7], [2.02, 0.91, 37.88], [-0.0, 14.36, 36.64], [4.03, 17.2, 35.96], [2.02, 0.78, 34.58], [4.03, 15.22, 34.85], [2.02, 15.69, 34.54], [4.03, 13.52, 33.96]], "largest_force_eV_per_A": 0.078}, "notes_on_the_results": {"warnings": ["Alone, the slab of CaIn₂P₂ has states deep in its gap, as a face that isn't fully reconstructed does. Its bare levels, the dipole and the work may therefore be far from a real surface's.", "The joined cell has next to no gap in r²SCAN, so the offsets depend on how the states there are filled."]}, "run_times": ["structure search with the learned potential PET-MAD and D3 (175 atoms): 326 s on 16 vCPUs (AMD EPYC).", "r²SCAN+rVV10 potentials and edges of a bulk crystal in our DFT code, 2 runs (5 to 10 atoms): 4 to 14 s each on 16 vCPUs (AMD EPYC, Intel Xeon).", "HSE06 band edges of a bulk crystal in our DFT code, 2 runs (5 to 10 atoms): 7 to 13 s each on 16 vCPUs (AMD EPYC, Intel Xeon).", "r²SCAN+rVV10 relaxation of a slab in our DFT code, 3 runs (70 to 175 atoms): 150 to 1,332 s each on 16 vCPUs (AMD EPYC, Intel Xeon).", "r²SCAN+rVV10 single point of a slab in our DFT code, 3 runs (70 to 175 atoms): 79 to 333 s each on 16 vCPUs (AMD EPYC, Intel Xeon)."]}